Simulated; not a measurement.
{"formula": "MnNiAl12", "space_group": "Amm2", "property": "altermagnetism and spin splitting", "method": {"name": "r²SCAN", "program": "dft", "known_error": "Its classing of a given order agreed with a second analysis for all 137 antiferromagnets in our tests, so it is as sure as the calculated order and structure."}, "notes": ["In the calculated order, spins are opposed in all of the Mn–Mn pairs at 4.93 Å and in none at 6.47 Å. The real crystal's pattern can be another.", "The remaining notes are on the crystal's structure and ground state.", "r²SCAN can give a metal moments that are too large, or that the real one lacks, and can choose the wrong order."], "structure": {"cell": {"a": 8.714, "b": 7.445, "c": 6.473}, "sites": [["Mn", "2a", 0, 0, 0], ["Ni", "2b", 0.5, 0, 0.0672], ["Al", "4c", 0.1508, 0, 0.6803], ["Al", "4c", 0.3481, 0, 0.3875], ["Al", "4d", 0, 0.18, 0.3304], ["Al", "4e", 0.5, 0.1826, 0.7387], ["Al", "8f", 0.2511, 0.1789, 0.0305]], "relaxed_in": "r²SCAN", "starting_structure": "a guess, made by putting other elements into another crystal's structure, and relaxing or resizing it with learned potentials"}, "values": {"is_altermagnet": false, "largest_spin_moment_within_a_sphere_μB": 1.6}, "ground_state": {"method": "r²SCAN", "program": "dft", "energy_above_hull_meV_per_atom": 44, "magnetic_order": "antiferromagnetic"}, "notes_on_the_results": {"notes": ["It isn't an altermagnet, since a translation takes one spin's atoms to the other's, which makes the two spins' bands the same at every k-point. None of the orders that were searched is one."]}}